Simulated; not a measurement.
{"formula": "Ni25Ge9", "space_group": "P-3", "property": "plasma frequency and Fermi velocity", "method": {"name": "r²SCAN", "program": "The DFT code and BoltzTraP2 26.3.1", "known_error": "In our tests on 28 metals, its plasma frequencies missed the measured ones by 13% in the median and were mostly too high, most of all in the magnets Fe and FeSn, at 1.7 and 2.6 times the measured."}, "notes": ["BoltzTraP2 interpolated the bands from 6107 irreducible k-points. The sums over the Fermi surface are at 300 K, without spin–orbit coupling. The plasma frequency is Drude's, unscreened. All electrons are taken to have one mean free path λ, which isn't calculated. Correlations that make electrons heavier are left out."], "structure": {"cell": {"a": 6.774, "c": 9.693}, "sites": [["Ni", "1a", 0, 0, 0], ["Ni", "2c", 0, 0, 0.253], ["Ni", "2d", "1/3", "2/3", 0.0987], ["Ni", "2d", "1/3", "2/3", 0.7356], ["Ni", "6g", 0.041, 0.3438, 0.5751], ["Ni", "6g", 0.0558, 0.6859, 0.9324], ["Ni", "6g", 0.0587, 0.3865, 0.3142], ["Ge", "1b", 0, 0, 0.5], ["Ge", "2d", "1/3", "2/3", 0.4714], ["Ge", "6g", 0.0085, 0.6691, 0.1777]], "relaxed_in": "r²SCAN", "starting_structure": "a guess, made by putting other elements into another crystal's structure, and relaxing or resizing it with learned potentials"}, "values": {"plasma_frequency_eV": 2.35, "rms_fermi_velocity_1e5_m_per_s": 1.94, "resistivity_times_mean_free_path_1e-16_ohm_m2": 18.8, "lowest_plasma_frequency_eV": 2.11, "highest_plasma_frequency_eV": 2.46, "resistivity_times_mean_free_path_along_best_axis_1e-16_ohm_m2": 17.3, "resistivity_times_mean_free_path_along_worst_axis_1e-16_ohm_m2": 22.8}, "ground_state": {"method": "r²SCAN", "program": "dft", "energy_above_hull_meV_per_atom": 39, "magnetic_order": "none"}, "notes_on_the_results": {"notes": ["The plasma frequency is 2.46 eV in the ab plane and 2.11 along c, with a root mean square of 2.35. On their own k-mesh, these sums have 0.63 states per eV and atom at the Fermi level.", "The resistivity times λ is 17.3 × 10⁻¹⁶ Ω m² in the ab plane and 22.8 along c, with a harmonic mean of 18.8."]}, "run_times": {"this_property": ["r²SCAN single point with band energies, 34 runs (34 atoms, 150 k-points): from 52 s (bands at 116 k-points) to 5.8 min (bands at 320 k-points) on 16 vCPUs, summing to 95 min.", "BoltzTraP2, band interpolation and Boltzmann transport, 5 runs (34 atoms, 15 bands): from 4 s (38 irreducible k-points) to 41 s (2,066 irreducible k-points) on 4 vCPUs (AMD EPYC), summing to 63 s.", "BoltzTraP2, band interpolation and Boltzmann transport (34 atoms, 15 bands, 6,107 irreducible k-points): 2.3 min on 32 vCPUs (AMD EPYC).", "Together these used 27 vCPU-hours."]}}